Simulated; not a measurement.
{"property": "segregation of a dopant, solute or vacancy to a planar fault", "host": "NiAl", "host_structure": "B2", "fault": "antiphase boundary on (1 1 0), with a shift of 1/2[1 -1 1]", "guest": "Nb on a site of Al", "series": ["Guests on sites of Al at the antiphase boundary on (1 1 0), with a shift of 1/2[1 -1 1] in B2 NiAl"], "definition": "A segregation energy is that of the cell with the guest at a site, less that with it at the reference, 11.2 Å from the fault's middle. A negative one means that the fault binds the guest. As the clean fault relaxed, its two sides moved 0.8 Å sideways from the ideal structure's.", "method": "r²SCAN, with plane waves and PAW, in a fixed periodic cell of 144 sites, in which the faults lie 24 Å apart and the guest 8.1 Å from its images. The learned potential PET-MAD, which knows no charge, relaxed 15 starts, with the guest or its neighbours pushed off each site. r²SCAN relaxed every atom, from each ideal site, keeping each start's symmetry. The plane waves faded out smoothly about a cutoff of 480 eV, with Gaussian smearing of 0.2 eV, and energies are taken to zero width. It was relaxed on 3×3×1 k-points, and its energy is on 9×8×2. The DFT code's search for lower electronic states ran on each final structure, on the coarser mesh, and included magnetic ones. PBEsol and RPBE repeated the main sites as single points on r²SCAN's structures, at 360 and 360 eV. The structures were scaled by 0.999 for PBEsol and 1.018 for RPBE, which brings the pure host to that functional's own volume. There is no spin–orbit coupling, and no vibration or temperature. Neighbours are listed out to 3.03 Å, or to 1.22 times the nearest one's distance if that is more.", "known_errors": "These segregation energies haven't been checked against measurements. Wider or longer cells, or denser k-meshes, moved the energies of ten substitutional solutes in nonmagnetic elemental metals by 0.005 eV (5%) on average, and at most by 0.02. Larger cells weren't tried in compounds. A search with three times the starts and no symmetry changed one of 13 cases drawn at random, none of them an interstitial, by over 0.01 eV. That was Ni in TiN, by 0.06, which can leave its site in several directions. A metal's expansion is an estimate, corrected by the finer mesh's stress and a guessed stiffness, and can differ by 0.05 Å from its relaxed structure's.", "segregation_energy_on_the_site_nearest_the_fault's_middle_eV": {"r2SCAN": -0.281, "PBEsol": -0.25, "RPBE": -0.234}, "agreement": "The methods agree on the sign. They span 0.047, or 18% of their mean size.", "sites": [{"height_ang": -1.08, "segregation_energy_eV": {"r2SCAN": -0.281, "PBEsol": -0.25, "RPBE": -0.234}, "r2SCAN": {"without_the_guest": {"neighbours_ang": "2 Ni at 2.449, 2 Ni at 2.477, 2 Ni at 2.484, 1 Ni at 2.497, 2 Al at 2.736, 2 Al at 2.827, 2 Al at 2.864", "bader_charge_e": 1.84}, "neighbours_ang": "1 Ni at 2.481, 2 Ni at 2.504, 2 Ni at 2.520, 2 Ni at 2.546, 2 Al at 2.724, 2 Al at 2.890, 1 Al at 2.909, 1 Al at 2.955", "move_off_the_site_ang": 0.12, "bader_charge_e": 0.94, "segregation_on_the_coarser_mesh_eV": -0.246}}, {"height_ang": -3.05, "segregation_energy_eV": {"r2SCAN": -0.141, "PBEsol": -0.134, "RPBE": -0.128}, "r2SCAN": {"without_the_guest": {"neighbours_ang": "2 Ni at 2.468, 6 Ni at 2.481, 2 Al at 2.827, 3 Al at 2.863, 1 Al at 2.890", "bader_charge_e": 1.96}, "neighbours_ang": "2 Ni at 2.490, 4 Ni at 2.511, 2 Ni at 2.521, 1 Al at 2.860, 1 Al at 2.876, 2 Al at 2.899, 1 Al at 2.907, 1 Al at 2.932", "move_off_the_site_ang": 0.02, "bader_charge_e": 1.11, "segregation_on_the_coarser_mesh_eV": -0.115}}, {"height_ang": -5.09, "segregation_energy_eV": {"r2SCAN": 0.035}, "r2SCAN": {"without_the_guest": {"neighbours_ang": "4 Ni at 2.478, 4 Ni at 2.482, 3 Al at 2.859, 2 Al at 2.864, 1 Al at 2.890", "bader_charge_e": 1.93}, "neighbours_ang": "2 Ni at 2.503, 4 Ni at 2.510, 2 Ni at 2.514, 3 Al at 2.896, 1 Al at 2.900, 1 Al at 2.908, 1 Al at 2.933", "move_off_the_site_ang": 0.01, "bader_charge_e": 1.1, "segregation_on_the_coarser_mesh_eV": 0.057}}, {"height_ang": -9.14, "segregation_energy_eV": {"r2SCAN": -0.019}, "r2SCAN": {"without_the_guest": {"neighbours_ang": "8 Ni at 2.479, 5 Al at 2.864, 1 Al at 2.869", "bader_charge_e": 1.94}, "neighbours_ang": "6 Ni at 2.508, 2 Ni at 2.512, 4 Al at 2.902, 2 Al at 2.907", "move_off_the_site_ang": 0.01, "bader_charge_e": 1.1, "segregation_on_the_coarser_mesh_eV": -0.012}}, {"height_ang": -11.16, "role": "the reference", "stands_at_eV": 0.0, "r2SCAN": {"without_the_guest": {"neighbours_ang": "8 Ni at 2.481, 6 Al at 2.864", "bader_charge_e": 1.94}, "neighbours_ang": "4 Ni at 2.508, 4 Ni at 2.513, 3 Al at 2.901, 3 Al at 2.905", "move_off_the_site_ang": 0.0, "bader_charge_e": 1.1}}], "relaxation_volume_at_the_reference_from_the_cell's_pressure_r2SCAN_ang3": 7.1, "clean_fault_r2SCAN": {"energy_mJ_per_m2": 550, "expansion_along_the_normal_ang": 0.09, "volume_for_each_site_ang3": 11.79}, "perfect_crystal_r2SCAN": {"space_group": "Pm-3m (221)", "unstrained_cell_to_which_the_indices_refer": {"a_ang": 2.864, "b_ang": 2.864, "c_ang": 2.864, "alpha": 90.0, "beta": 90.0, "gamma": 90.0}, "bulk_modulus_at_fixed_shape_and_sites_GPa": 176}, "structures_r2SCAN": {"about": "The atoms are those nearest the guest, in Å from it, with z along the fault's normal.", "cell_ang": [[0.0, 8.1, 0.0], [-8.592, 0.0, 0.0], [-1.432, -2.842, 24.389]], "at_a_height_of_-1.08_ang": ["Nb 0.000 0.000 0.000", "Ni -0.002 1.314 2.105", "Ni -1.488 -2.012 -0.072", "Ni 1.488 -2.014 -0.071", "Ni 1.433 2.069 -0.078", "Ni -1.438 2.070 -0.080", "Ni -1.418 0.036 -2.114", "Ni 1.416 0.034 -2.116", "Al -1.485 -0.777 2.147", "Al 1.484 -0.779 2.147", "Al 2.887 0.026 -0.118", "Al -2.890 0.027 -0.119", "Al -0.001 -2.012 -2.101", "Al -0.001 2.072 -2.106", "Ni -0.001 -2.728 2.013", "Ni 2.836 1.281 2.025", "Ni -2.839 1.282 2.026", "Al -0.001 -4.002 -0.138", "Al 2.867 -1.990 -2.100", "Al -2.870 -1.989 -2.101", "Al 2.862 2.049 -2.104", "Al -2.866 2.049 -2.103", "Al -0.001 0.042 -4.138", "Ni 0.000 -0.754 4.103", "Al -1.426 3.324 2.087", "Al 1.424 3.325 2.087", "Al -1.445 1.271 4.082", "Al 1.444 1.272 4.082", "Ni -2.893 -2.793 2.060", "Ni 2.895 -2.794 2.060"], "at_the_reference": ["Nb 0.000 0.000 0.000", "Ni -1.449 -2.047 0.002", "Ni 1.449 2.046 0.002", "Ni -1.450 2.047 0.002", "Ni 1.449 -2.047 0.003", "Ni 1.447 -0.005 2.054", "Ni -1.447 -0.004 2.055", "Ni -1.444 -0.001 -2.056", "Ni 1.444 -0.001 -2.057", "Al 2.900 -0.001 -0.001", "Al -2.900 -0.001 -0.002", "Al 0.000 2.047 2.058", "Al 0.000 2.050 -2.059", "Al 0.000 -2.050 -2.059", "Al 0.000 -2.052 2.057", "Al 0.000 4.050 0.000", "Al 2.868 2.018 2.033", "Al -2.868 2.019 2.032", "Al 2.867 2.021 -2.035", "Al 2.868 -2.022 -2.034", "Al -2.868 2.021 -2.034", "Al -2.868 -2.021 -2.035", "Al 2.869 -2.025 2.033", "Al -2.868 -2.025 2.033", "Al 0.000 0.000 -4.064", "Al -0.001 0.003 4.066"]}, "run_times": ["r²SCAN relaxation of the perfect crystal, in the DFT code (2 atoms): 16 s on 8 vCPUs (AMD EPYC).", "a search of a boundary's structures on the learned potential PET-MAD (24 atoms): 40 s on 16 vCPUs (AMD EPYC).", "r²SCAN relaxation of a fault, with single points of it and of the perfect crystal, in the DFT code (24 atoms): 543 s on 16 vCPUs (AMD EPYC).", "a search of a guest's sites and forms on the learned potential PET-MAD (144 atoms): 41 s on 16 vCPUs (AMD EPYC).", "r²SCAN runs of the wide cell without a guest, in the DFT code, 2 runs (144 atoms): 354 to 497 s each on 16 vCPUs (AMD EPYC).", "r²SCAN relaxation and single point of a guest at one site, in the DFT code, 5 runs (144 atoms): 600 to 1,576 s each on 32 vCPUs (AMD EPYC, Intel Xeon).", "PBEsol search for the perfect crystal's volume, in the DFT code (2 atoms): 5 s on 8 vCPUs (AMD EPYC).", "PBEsol single points on r²SCAN's structures, in the DFT code, 3 runs (144 atoms): 576 to 827 s each on 16 vCPUs (AMD EPYC, Intel Xeon).", "RPBE search for the perfect crystal's volume, in the DFT code (2 atoms): 7 s on 8 vCPUs (AMD EPYC).", "RPBE single points on r²SCAN's structures, in the DFT code, 3 runs (144 atoms): 703 to 985 s each on 16 vCPUs (Intel Xeon)."]}